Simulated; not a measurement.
{"material": "R-3m CuCrO₂(11-20) on P6₃mc BeO(10-10)", "family": "junctions of semiconductors and insulators", "design": {"substrate": "BeO", "film": "CuCrO2", "fit": 1}, "method": "One abrupt interface between two stoichiometric slabs in vacuum, at 0 K, with the film strained to the substrate. Indices are on the axes of each space group's standard setting. Each crystal was relaxed beforehand in r²SCAN+rVV10 in VASP. The learned potential PET-MAD ranked its faces and endings, and with D3 chose the arrangement, and but for magnetic metals and some other magnets set the film's thinning and inner displacements and each slab's far face, which DFT holds as they are. r²SCAN+rVV10 in our DFT code (PAW, 480 eV, dipole correction) relaxed up to 6 Å on each side of the interface, and the same atoms of each slab alone, for up to three pairs of endings. The values are those of the pair with the highest work of separation less the cost of its two cuts, which is the potential's less what the bare slabs gain in DFT. Band edges are those of the unstrained bulk crystals in HSE06, plus any spin–orbit shift from r²SCAN in VASP, lined up by the atoms' potentials in each slab's middle, and followed to the interface along any field there.", "check_against_measurements": {"summary": "The valence offsets were compared with published measurements on 103 pairs, whatever face was measured, and the conduction offsets on 40, many of them derived from measured gaps. They were 0.91 and 0.93 eV off (root mean square). Half of the valence offsets were within 0.38 eV, but 19 missed by over 1 eV, and the worst by 3.9 eV. Sorted afterwards, those with a face that is said to be made neutral by a partly filled plane, or with a warning of a field, did no better than predicting no change, and those with a gap of over 6 eV were about 1.2 eV off. The work and the dipole are unchecked. About a fifth of the library was added after this comparison: most of its magnets, ordered alloys and semimetals, every crystal of over 24 atoms, and those with Pr, Nd or a noble gas.", "properties": {"valence offset": {"bar": "missed, with a mean error in a change of 0.92 eV, against a bar of 0.35 and 1.76 for predicting no change", "least_change_taken_as_resolved": "0.95 eV"}, "conduction offset": {"bar": "missed, with a mean error in a change of 0.70 eV, against a bar of 0.35 and 1.42 for predicting no change", "least_change_taken_as_resolved": "0.95 eV"}}}, "warnings": ["HSE06 can miss a magnet's gap by over 1 eV. It makes those of iron(III)'s and chromium(III)'s oxides too wide, and those of manganese(II)'s compounds too narrow.", "Nothing tests how far the two crystals would react in time, or whether this interface could be grown. Other faces, endings or oxygen contents can give very different values."], "substrate": {"formula": "BeO", "space_group": "P6_3mc", "lattice_lengths_A": [2.689, 2.689, 4.366], "face": "(10-10)", "cells_in_the_ending": 1, "outer_planes_before_relaxing": "BeO, BeO at 0.8 Å, BeO at 2.3 Å", "on_the_relaxed_bare_face": "each element's outermost atom lies at a depth of 0.0 Å for O and 0.2 Å for Be", "hse06_gap_eV": 9.59, "r2scan_rvv10_gap_without_spin_orbit_coupling_eV": 8.51, "spin_orbit_coupling_included": false, "bare_ionisation_energy_eV": 8.48, "bare_electron_affinity_eV": -1.11}, "film": {"formula": "CuCrO2", "space_group": "R-3m", "lattice_lengths_A": [2.933, 2.933, 17.195], "face": "(11-20)", "cells_in_the_ending": 1, "outer_planes_before_relaxing": "CuCrO₂, CuCrO₂ at 1.5 Å, CuCrO₂ at 3.0 Å", "on_the_relaxed_bare_face": "each element's outermost atom lies at a depth of 0.0 Å for O, 0.1 Å for Cr and 0.1 Å for Cu", "space_group_note": "The group is that without the spins. The cell was relaxed in a magnetic order of lower symmetry.", "note": "The lattice lengths are the unstrained crystal's, and the bare levels the strained film's.", "hse06_gap_eV": 3.26, "r2scan_rvv10_gap_without_spin_orbit_coupling_eV": 1.89, "spin_orbit_coupling_included": false, "bare_ionisation_energy_eV": 5.46, "bare_electron_affinity_eV": 2.2}, "fit": "2 cells of CuCrO₂(11-20) on 5 of BeO(10-10), with [1-100] along [1-21-3], in 58.7 Å² and 244 atoms; the film is strained by +1.5% and −0.3% in the plane and −0.3% along its normal", "values": {"valence_offset_eV": 2.97, "conduction_offset_eV": -3.36, "work_of_separation_J_per_m2": 1.04, "shortest_distance_across_A": 1.66, "interface_dipole_eV": -0.05, "alignment": "straddling (type I), with the lower conduction edge in CuCrO₂ and the higher valence edge in CuCrO₂"}, "standard_errors": {}, "definitions": {"valence_offset_eV": "The film's valence edge less the substrate's.", "conduction_offset_eV": "The film's conduction edge less the substrate's.", "work_of_separation_J_per_m2": "The energy to part the interface into two relaxed slabs, with the film still strained.", "shortest_distance_across_A": "The shortest distance between an atom of the substrate and one of the film.", "interface_dipole_eV": "How far joining raises the film's levels against the substrate's, from where a common vacuum level puts them."}, "search": ["the learned potential PET-MAD, with D3's dispersion, relaxed 32 placings, and has a work of separation of 0.97 J/m² for this one", "BeO ends, before relaxing and in one cell of its face, in BeO, BeO at 0.8 Å, BeO at 2.3 Å", "CuCrO₂ ends, before relaxing and in one cell of its face, in CuCrO₂, CuCrO₂ at 1.5 Å, CuCrO₂ at 3.0 Å", "the potential has no spin, and was given Ga in place of Cr"], "other_endings": [], "bonding": "shortest distance across 1.66 Å (O–Be, the film's atom first); contacts within 1.17 times their covalent radii and 0.7 Å of both atoms' shortest: O–Be 3.4 per nm² at 1.66–1.75 Å, Cr–O 3.4 per nm² at 2.09–2.26 Å, Cr–Be 1.7 per nm² at 2.74 Å", "magnetism": ["bulk CuCrO₂ is antiferromagnetic, with 2.8 µB on Cr, which came lowest from 4 collinear starts in VASP's r²SCAN before it was relaxed, though another nearly ties with it; longer and non-collinear orders weren't tried, and the real crystal's may differ", "in our DFT code's spheres, which differ from VASP's, its magnetic atoms nearest the interface have 2.3 µB on Cr, against 2.3 µB on Cr at the bare face; inside the slab they have 2.4 µB on Cr", "CuCrO₂'s cells are counted as magnetic ones, and its slab's moments needn't cancel", "CuCrO₂'s edges leave out spin–orbit coupling", "with spins started as in the bulk, the joined cell has −6.0 µB, and its parts −6.0"], "moments_of_the_structures_atoms_bohr_magnetons": [0.0, 0.0, -0.0, 0.0, 0.0, 0.0, 0.0, 0.0, 0.0, 0.0, 0.0, 0.0, 0.0, 0.0, -0.0, 0.0, 0.0, 0.0, -0.0, 0.0, 0.0, -0.0, -0.0, 0.0, -0.0, -0.0, -0.0, 0.0, 0.0, 0.0, 0.0, -0.0, 0.0, -0.0, 0.0, 0.0, 0.0, -0.0, -0.0, -0.0, -0.0, -0.0, 0.0, 0.0, -0.0, 0.0, 0.0, 0.0, 0.0, 0.0, -0.0, -0.0, -0.0, -0.0, 0.0, -0.0, 0.0, 0.0, 0.0, -0.0, 0.0, 0.0, 0.0, 0.0, 0.0, 0.0, 0.0, -0.0, -0.0, 0.0, -0.0, 0.0, -0.0, 0.0, -0.0, 0.0, -0.0, 0.0, -0.0, -0.0, -0.0, -0.0, -0.0, -0.0, 0.0, 0.0, -0.0, 0.0, 0.0, -0.0, 0.0, 0.0, -0.0, -0.0, -0.0, -0.0, -0.0, 0.0, 0.0, 0.0, 0.0, 0.0, -0.0, 0.0, 0.0, 0.0, -0.0, 0.0, -0.0, -0.0, -0.0, 0.0, -0.0, 0.0, -0.0, 0.0, 0.0, 0.0, 0.0, 0.0, 0.0, -0.0, 0.0, 0.0, -0.0, 0.0, -0.0, 0.0, 0.0, 0.0, -0.0, 0.0, -0.0, -0.0, 0.0, 0.0, -0.0, -0.0, -0.0, -0.0, 0.0, -2.24, -0.02, -0.02, 0.02, 2.36, 0.01, 0.01, -0.01, -2.39, -0.01, -0.01, 0.02, 2.39, -0.0, -0.0, -0.02, -2.38, -0.0, -0.0, 0.01, 2.39, 0.0, 0.0, -0.02, -2.39, -0.0, -0.0, 0.02, 2.39, 0.0, 0.0, -0.02, -2.38, -0.0, -0.0, 0.02, 2.38, -0.0, -0.0, -0.01, -2.39, -0.0, 0.0, 0.02, 2.32, -0.01, 0.0, -0.0, -2.31, -0.01, 0.0, 0.0, -2.24, -0.02, -0.02, 0.02, 2.36, 0.01, 0.01, -0.01, -2.39, -0.01, -0.01, 0.02, 2.39, -0.0, -0.0, -0.02, -2.38, -0.0, -0.0, 0.01, 2.39, 0.0, 0.0, -0.02, -2.39, -0.0, -0.0, 0.02, 2.39, 0.0, 0.0, -0.01, -2.38, -0.0, -0.0, 0.02, 2.37, -0.0, -0.0, -0.01, -2.39, -0.0, 0.0, 0.02, 2.27, 0.0, 0.0, 0.01, -2.33, -0.01, -0.01], "structure": {"cell_A": [[2.689, 4.366, 0.0], [-10.755, 4.366, 0.0], [0.0, 0.0, 48.0]], "symbols": "Be O Be O Be O Be O Be O Be O Be O Be O Be O Be O Be O Be O Be O Be O Be O Be O Be O Be O Be O Be O Be O Be O Be O Be O Be O Be O Be O Be O Be O Be O Be O Be O Be O Be O Be O Be O Be O Be O Be O Be O Be O Be O Be O Be O Be O Be O Be O Be O Be O Be O Be O Be O Be O Be O Be O Be O Be O Be O Be O Be O Be O Be O Be O Be O Be O Be O Be O Be O Be O Be O Cu Cr O O Cu Cr O O Cu Cr O O Cu Cr O O Cu Cr O O Cu Cr O O Cu Cr O O Cu Cr O O Cu Cr O O Cu Cr O O Cu Cr O O Cu Cr O O Cu Cr O O Cu Cr O O Cu Cr O O Cu Cr O O Cu Cr O O Cu Cr O O Cu Cr O O Cu Cr O O Cu Cr O O Cu Cr O O Cu Cr O O Cu Cr O O Cu Cr O O Cu Cr O O", "substrate_atoms": 140, "positions_from_the_learned_potential_A": [[-8.07, 4.23, 7.1], [-5.38, 7.11, 6.88], [-6.72, 6.56, 7.51], [-6.72, 4.9, 7.58], [-9.41, 4.35, 9.2], [-6.72, 7.09, 9.17], [-5.38, 6.56, 9.92], [-5.38, 4.9, 9.93], [-8.07, 4.37, 11.48], [-5.38, 7.08, 11.48], [-6.72, 6.55, 12.26], [-6.72, 4.9, 12.26], [-9.41, 4.37, 13.81], [-6.72, 7.08, 13.81], [-5.38, 6.55, 14.59], [-5.38, 4.9, 14.59], [-8.07, 4.37, 16.14], [-5.38, 7.08, 16.14], [-6.72, 6.55, 16.92], [-6.72, 4.9, 16.92], [-9.41, 4.38, 18.47], [-6.72, 7.1, 18.46], [-8.05, 6.54, 19.16], [-8.04, 4.92, 19.24], [-8.06, 4.36, 20.82], [-5.41, 7.11, 20.74], [-6.7, 6.45, 21.33], [-6.65, 4.93, 21.66], [-5.38, 4.23, 7.1], [-5.38, 2.74, 6.88], [-4.03, 6.56, 7.51], [-4.04, 4.9, 7.58], [-6.72, 4.35, 9.2], [-4.03, 7.09, 9.17], [-5.38, 2.19, 9.92], [-2.69, 4.9, 9.93], [-5.38, 4.37, 11.48], [-5.38, 2.72, 11.48], [-4.03, 6.55, 12.26], [-4.03, 4.9, 12.26], [-6.72, 4.37, 13.81], [-4.03, 7.08, 13.81], [-2.69, 6.55, 14.59], [-2.69, 4.9, 14.59], [-5.38, 4.37, 16.14], [-5.38, 2.72, 16.14], [-4.03, 6.55, 16.92], [-4.03, 4.9, 16.92], [-6.72, 4.36, 18.44], [-4.03, 7.08, 18.47], [-5.37, 6.54, 19.19], [-5.41, 4.9, 19.2], [-5.32, 4.4, 20.75], [-5.4, 2.77, 20.9], [-4.14, 6.49, 21.57], [-4.04, 4.99, 21.34], [-2.69, 4.23, 7.1], [-2.69, 2.74, 6.88], [-4.03, 2.2, 7.51], [-1.35, 4.9, 7.58], [-4.03, 4.35, 9.2], [-4.03, 2.72, 9.17], [-2.69, 2.19, 9.92], [-0.0, 4.9, 9.93], [-2.69, 4.37, 11.48], [-2.69, 2.72, 11.48], [-4.03, 2.18, 12.26], [-1.34, 4.9, 12.26], [-4.03, 4.37, 13.81], [-4.03, 2.72, 13.81], [-2.69, 2.18, 14.59], [-0.0, 4.9, 14.59], [-2.69, 4.37, 16.14], [-2.69, 2.72, 16.14], [-4.03, 2.18, 16.92], [-1.34, 4.9, 16.92], [-4.03, 4.37, 18.46], [-4.03, 2.72, 18.51], [-2.71, 6.53, 19.23], [-2.67, 4.91, 19.2], [-2.7, 4.41, 20.81], [-2.65, 2.73, 20.88], [-4.03, 2.09, 21.3], [-1.36, 4.96, 21.5], [-8.07, 8.59, 7.1], [-8.07, 7.11, 6.88], [1.34, 2.2, 7.51], [-9.41, 4.9, 7.58], [1.34, 4.35, 9.2], [1.34, 2.72, 9.17], [-8.07, 6.56, 9.92], [-8.07, 4.9, 9.93], [-8.07, 8.73, 11.48], [-8.07, 7.08, 11.48], [-9.41, 6.55, 12.26], [-9.41, 4.9, 12.26], [1.34, 4.37, 13.81], [1.34, 2.72, 13.81], [-8.07, 6.55, 14.59], [-8.07, 4.9, 14.59], [-8.07, 8.73, 16.14], [-8.07, 7.08, 16.14], [-9.41, 6.55, 16.92], [-9.41, 4.9, 16.92], [1.34, 4.37, 18.46], [1.34, 2.71, 18.48], [-0.03, 2.17, 19.21], [-0.02, 0.52, 19.27], [-0.01, 0.0, 20.87], [-8.06, 7.08, 20.84], [-9.41, 6.38, 21.18], [-9.39, 4.92, 21.47], [-0.0, 4.23, 7.1], [-0.0, 2.74, 6.88], [-1.35, 2.2, 7.51], [1.34, 4.9, 7.58], [-1.34, 4.35, 9.2], [-1.35, 2.72, 9.17], [-0.0, 2.19, 9.92], [-0.0, 0.54, 9.93], [-0.0, 4.37, 11.48], [-0.0, 2.72, 11.48], [-1.34, 2.18, 12.26], [1.34, 4.9, 12.26], [-1.34, 4.37, 13.81], [-1.34, 2.72, 13.81], [-0.0, 2.18, 14.59], [-0.0, 0.53, 14.59], [-0.0, 4.37, 16.14], [-0.0, 2.72, 16.14], [-1.34, 2.18, 16.92], [1.34, 4.9, 16.92], [-1.34, 4.38, 18.45], [-1.34, 2.72, 18.47], [-2.66, 2.19, 19.25], [0.01, 4.91, 19.24], [-0.05, 4.39, 20.79], [0.01, 2.7, 20.78], [-1.27, 2.19, 21.7], [1.26, 4.85, 21.66], [-2.61, 3.87, 40.99], [0.75, 3.86, 40.93], [-0.28, 0.27, 41.12], [-0.91, 3.09, 41.12], [-3.96, 1.68, 39.51], [-0.6, 1.68, 39.75], [1.15, 2.55, 39.59], [0.34, 5.18, 39.59], [-2.61, 3.87, 38.16], [0.75, 3.86, 38.11], [-0.19, 0.42, 38.17], [-1.0, 2.94, 38.17], [-3.95, 1.68, 36.66], [-0.59, 1.68, 36.7], [1.16, 2.6, 36.66], [0.34, 5.13, 36.66], [-2.61, 3.87, 35.2], [0.75, 3.86, 35.2], [-0.19, 0.39, 35.2], [-1.0, 2.97, 35.2], [-3.95, 1.68, 33.72], [-0.59, 1.68, 33.72], [1.16, 2.58, 33.72], [0.35, 5.15, 33.72], [-2.61, 3.87, 32.24], [0.75, 3.86, 32.24], [-0.19, 0.39, 32.24], [-1.0, 2.97, 32.24], [-3.95, 1.68, 30.76], [-0.59, 1.68, 30.76], [1.16, 2.58, 30.76], [0.35, 5.15, 30.76], [-2.61, 3.87, 29.28], [0.75, 3.86, 29.28], [-0.19, 0.39, 29.28], [-1.0, 2.97, 29.28], [-3.95, 1.67, 27.81], [-0.59, 1.68, 27.79], [1.17, 2.6, 27.82], [0.34, 5.11, 27.79], [-2.56, 3.83, 26.34], [0.79, 3.84, 26.32], [-0.16, 0.39, 26.41], [-0.95, 2.91, 26.27], [-3.87, 1.68, 24.9], [-0.43, 1.57, 24.78], [1.21, 2.55, 24.85], [0.41, 5.11, 24.78], [-2.44, 3.75, 23.61], [0.92, 3.91, 23.39], [-10.72, 4.4, 23.77], [-0.8, 2.82, 23.22], [-9.33, 3.87, 40.99], [-5.97, 3.86, 40.93], [-4.31, 4.64, 41.12], [-4.94, 7.46, 41.12], [-7.99, 6.04, 39.51], [-4.63, 6.05, 39.75], [-5.57, 2.55, 39.59], [-6.38, 5.18, 39.59], [-9.33, 3.87, 38.16], [-5.97, 3.86, 38.11], [-4.23, 4.78, 38.17], [-5.03, 7.31, 38.17], [-7.99, 6.05, 36.66], [-4.63, 6.05, 36.7], [-5.56, 2.6, 36.66], [-6.38, 5.13, 36.66], [-9.33, 3.87, 35.2], [-5.97, 3.86, 35.2], [-4.22, 4.76, 35.2], [-5.03, 7.33, 35.2], [-7.98, 6.05, 33.72], [-4.63, 6.05, 33.72], [-5.57, 2.58, 33.72], [-6.37, 5.15, 33.72], [-9.33, 3.87, 32.24], [-5.97, 3.86, 32.24], [-4.22, 4.76, 32.24], [-5.03, 7.33, 32.24], [-7.98, 6.05, 30.76], [-4.63, 6.05, 30.76], [-5.57, 2.58, 30.76], [-6.37, 5.15, 30.76], [-9.33, 3.87, 29.28], [-5.97, 3.86, 29.28], [-4.22, 4.76, 29.28], [-5.03, 7.33, 29.28], [-7.98, 6.04, 27.8], [-4.62, 6.05, 27.8], [-5.55, 2.59, 27.84], [-6.38, 5.11, 27.8], [-9.3, 3.83, 26.34], [-5.91, 3.84, 26.34], [-4.17, 4.76, 26.43], [-4.99, 7.28, 26.28], [-7.92, 6.07, 24.92], [-4.44, 5.95, 24.82], [-5.49, 2.54, 24.94], [-6.33, 5.15, 24.86], [-9.03, 3.68, 23.52], [-5.91, 3.99, 23.41], [-4.14, 4.43, 23.75], [-4.65, 7.14, 23.17]], "relaxed_positions_A": [[-8.07, 4.23, 7.1], [-5.38, 7.11, 6.88], [-6.72, 6.56, 7.51], [-6.72, 4.9, 7.58], [-9.41, 4.35, 9.2], [-6.72, 7.09, 9.17], [-5.38, 6.56, 9.92], [-5.38, 4.9, 9.93], [-8.07, 4.37, 11.48], [-5.38, 7.08, 11.48], [-6.72, 6.55, 12.26], [-6.72, 4.9, 12.26], [-9.41, 4.37, 13.81], [-6.72, 7.08, 13.81], [-5.38, 6.55, 14.59], [-5.38, 4.9, 14.59], [-8.07, 4.37, 16.14], [-5.38, 7.08, 16.14], [-6.72, 6.55, 16.92], [-6.72, 4.9, 16.92], [-9.41, 4.38, 18.48], [-6.72, 7.1, 18.46], [-8.05, 6.55, 19.18], [-8.05, 4.92, 19.24], [-8.05, 4.36, 20.85], [-5.42, 7.1, 20.74], [-6.71, 6.46, 21.38], [-6.67, 4.93, 21.63], [-5.38, 4.23, 7.1], [-5.38, 2.74, 6.88], [-4.03, 6.56, 7.51], [-4.04, 4.9, 7.58], [-6.72, 4.35, 9.2], [-4.03, 7.09, 9.17], [-5.38, 2.19, 9.92], [-2.69, 4.9, 9.93], [-5.38, 4.37, 11.48], [-5.38, 2.72, 11.48], [-4.03, 6.55, 12.26], [-4.03, 4.9, 12.26], [-6.72, 4.37, 13.81], [-4.03, 7.08, 13.81], [-2.69, 6.55, 14.59], [-2.69, 4.9, 14.59], [-5.38, 4.37, 16.14], [-5.38, 2.72, 16.14], [-4.03, 6.55, 16.92], [-4.03, 4.9, 16.92], [-6.73, 4.36, 18.46], [-4.03, 7.08, 18.47], [-5.37, 6.54, 19.21], [-5.41, 4.89, 19.2], [-5.35, 4.4, 20.78], [-5.41, 2.76, 20.97], [-4.19, 6.47, 21.63], [-4.06, 4.97, 21.37], [-2.69, 4.23, 7.1], [-2.69, 2.74, 6.88], [-4.03, 2.2, 7.51], [-1.35, 4.9, 7.58], [-4.03, 4.35, 9.2], [-4.03, 2.72, 9.17], [-2.69, 2.19, 9.92], [0.0, 4.9, 9.93], [-2.69, 4.37, 11.48], [-2.69, 2.72, 11.48], [-4.03, 2.18, 12.26], [-1.34, 4.9, 12.26], [-4.03, 4.37, 13.81], [-4.03, 2.72, 13.81], [-2.69, 2.18, 14.59], [0.0, 4.9, 14.59], [-2.69, 4.37, 16.14], [-2.69, 2.72, 16.14], [-4.03, 2.18, 16.92], [-1.34, 4.9, 16.92], [-4.03, 4.37, 18.48], [-4.04, 2.72, 18.51], [-2.71, 6.53, 19.26], [-2.68, 4.91, 19.21], [-2.71, 4.4, 20.86], [-2.66, 2.73, 20.88], [-4.02, 2.09, 21.35], [-1.36, 4.96, 21.51], [-8.07, 8.59, 7.1], [-8.07, 7.11, 6.88], [1.34, 2.2, 7.51], [-9.41, 4.9, 7.58], [1.34, 4.35, 9.2], [1.34, 2.72, 9.17], [-8.07, 6.56, 9.92], [-8.07, 4.9, 9.93], [-8.07, 8.73, 11.48], [-8.07, 7.08, 11.48], [-9.41, 6.55, 12.26], [-9.41, 4.9, 12.26], [1.34, 4.37, 13.81], [1.34, 2.72, 13.81], [-8.07, 6.55, 14.59], [-8.07, 4.9, 14.59], [-8.07, 8.73, 16.14], [-8.07, 7.08, 16.14], [-9.41, 6.55, 16.92], [-9.41, 4.9, 16.92], [1.34, 4.37, 18.48], [1.34, 2.71, 18.47], [-0.03, 2.17, 19.22], [-0.02, 0.53, 19.25], [-0.02, 0.01, 20.88], [-8.07, 7.08, 20.84], [-9.41, 6.38, 21.2], [-9.39, 4.91, 21.47], [-0.0, 4.23, 7.1], [-0.0, 2.74, 6.88], [-1.35, 2.2, 7.51], [1.34, 4.9, 7.58], [-1.34, 4.35, 9.2], [-1.35, 2.72, 9.17], [-0.0, 2.19, 9.92], [0.0, 0.54, 9.93], [0.0, 4.37, 11.48], [0.0, 2.72, 11.48], [-1.34, 2.18, 12.26], [1.34, 4.9, 12.26], [-1.34, 4.37, 13.81], [-1.34, 2.72, 13.81], [0.0, 2.18, 14.59], [0.0, 0.53, 14.59], [0.0, 4.37, 16.14], [0.0, 2.72, 16.14], [-1.34, 2.18, 16.92], [1.34, 4.9, 16.92], [-1.34, 4.39, 18.47], [-1.35, 2.72, 18.47], [-2.67, 2.19, 19.27], [0.01, 4.91, 19.25], [-0.03, 4.4, 20.83], [0.01, 2.71, 20.79], [-1.26, 2.17, 21.74], [1.29, 4.87, 21.64], [-2.6, 3.88, 41.01], [0.76, 3.87, 40.94], [-0.27, 0.29, 41.14], [-0.9, 3.1, 41.13], [-3.95, 1.69, 39.53], [-0.59, 1.69, 39.77], [1.16, 2.56, 39.61], [0.36, 5.19, 39.6], [-2.6, 3.88, 38.17], [0.76, 3.88, 38.13], [-0.18, 0.43, 38.18], [-0.99, 2.96, 38.18], [-3.94, 1.69, 36.68], [-0.58, 1.69, 36.71], [1.17, 2.61, 36.67], [0.35, 5.14, 36.67], [-2.6, 3.88, 35.22], [0.76, 3.87, 35.22], [-0.18, 0.41, 35.22], [-0.99, 2.98, 35.22], [-3.94, 1.7, 33.74], [-0.58, 1.69, 33.74], [1.17, 2.59, 33.74], [0.36, 5.16, 33.74], [-2.6, 3.88, 32.25], [0.76, 3.87, 32.25], [-0.18, 0.41, 32.25], [-0.99, 2.98, 32.25], [-3.94, 1.7, 30.77], [-0.58, 1.69, 30.77], [1.17, 2.59, 30.77], [0.36, 5.16, 30.77], [-2.6, 3.88, 29.29], [0.76, 3.87, 29.29], [-0.18, 0.41, 29.29], [-0.99, 2.98, 29.29], [-3.93, 1.67, 27.81], [-0.58, 1.68, 27.82], [1.2, 2.6, 27.83], [0.35, 5.11, 27.79], [-2.56, 3.84, 26.36], [0.8, 3.83, 26.35], [-0.13, 0.4, 26.41], [-0.96, 2.9, 26.29], [-3.86, 1.63, 24.88], [-0.47, 1.57, 24.82], [1.24, 2.53, 24.88], [0.41, 5.03, 24.79], [-2.41, 3.69, 23.69], [1.02, 3.84, 23.44], [-10.68, 4.43, 23.78], [-0.84, 2.75, 23.23], [-9.32, 3.88, 41.01], [-5.96, 3.87, 40.94], [-4.3, 4.65, 41.14], [-4.93, 7.47, 41.13], [-7.98, 6.06, 39.53], [-4.62, 6.06, 39.77], [-5.56, 2.56, 39.61], [-6.37, 5.19, 39.6], [-9.32, 3.88, 38.17], [-5.96, 3.88, 38.13], [-4.22, 4.8, 38.18], [-5.02, 7.32, 38.18], [-7.98, 6.06, 36.68], [-4.62, 6.06, 36.71], [-5.55, 2.61, 36.67], [-6.37, 5.14, 36.67], [-9.32, 3.88, 35.22], [-5.96, 3.87, 35.22], [-4.21, 4.77, 35.22], [-5.02, 7.35, 35.22], [-7.97, 6.06, 33.74], [-4.62, 6.06, 33.74], [-5.55, 2.59, 33.74], [-6.36, 5.16, 33.74], [-9.32, 3.88, 32.25], [-5.96, 3.87, 32.25], [-4.21, 4.77, 32.25], [-5.02, 7.35, 32.25], [-7.97, 6.06, 30.77], [-4.62, 6.06, 30.77], [-5.55, 2.59, 30.77], [-6.36, 5.16, 30.77], [-9.32, 3.88, 29.29], [-5.96, 3.87, 29.29], [-4.21, 4.77, 29.29], [-5.02, 7.35, 29.29], [-7.97, 6.03, 27.81], [-4.61, 6.06, 27.82], [-5.52, 2.6, 27.83], [-6.37, 5.12, 27.8], [-9.28, 3.84, 26.36], [-5.91, 3.84, 26.35], [-4.15, 4.78, 26.42], [-4.99, 7.3, 26.3], [-7.9, 6.0, 24.91], [-4.49, 5.95, 24.84], [-5.46, 2.56, 24.86], [-6.32, 5.06, 24.82], [-9.04, 3.63, 23.57], [-5.81, 3.86, 23.43], [-4.03, 4.46, 23.81], [-4.72, 7.08, 23.18]], "largest_force_eV_per_A": 0.069}, "run_times": ["structure search with the learned potential PET-MAD and D3 (244 atoms): 1,108 s on 16 vCPUs (AMD EPYC).", "r²SCAN+rVV10 potentials and edges of a bulk crystal in our DFT code, 2 runs (4 to 8 atoms): 3 to 12 s each on 16 vCPUs (AMD EPYC).", "HSE06 band edges of a bulk crystal in our DFT code, 2 runs (4 to 8 atoms): 4 to 13 s each on 16 vCPUs (AMD EPYC).", "r²SCAN+rVV10 relaxation of a slab in our DFT code, 4 runs (104 to 244 atoms): 59 to 4,318 s each on 16 vCPUs (AMD EPYC, Intel Xeon).", "r²SCAN+rVV10 single point of a slab in our DFT code, 3 runs (104 to 244 atoms): 30 to 558 s each on 16 vCPUs (AMD EPYC, Intel Xeon)."]}